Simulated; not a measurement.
{"series": "Paramagnetic pairs with O on a site of N in cubic BN, at the charge +1", "what_changes": "its partner (a small v is a vacancy)", "about": "These values are gathered from the members' own records, and the series may have further members that aren't given here. A pair of members is compared in the methods that have both. The methods disagree on it if two put it in opposite orders, each by more than any stated margin, and it's otherwise too close to tell if one is within that margin. Signs are counted likewise. A percentage is null where the mean size is within the margin. Agreement between methods doesn't show that they're right.", "quantities": [{"quantity": "the principal hyperfine coupling of ¹¹B, for the shell and along the axis where it's largest in HSE06, in MHz", "methods_and_checks": ["These are calculated by DFT in VASP, in HSE06, a dielectric-dependent PBE0, r²SCAN and PBEsol, all at HSE06's static structure, with no spin–orbit coupling. Even in the hybrids, a small isotropic part can be off by tens of per cent or more for that reason, as each record's tests on radicals show. Each cell has one k-point. For the same spin density a coupling goes as 1/S. Against measured couplings, HSE06's median error in size was 7% for nuclei other than transition-metal guests' own, which passed our check, and 39% for those, which missed it: d³ and d⁵ ions were too small, and the d⁷ and d⁸ ions of Co, Ni and Cu too large."], "members": [{"member": "C_B, S = 1/2", "HSE06": 30.0, "DD-PBE0": 30.0, "r²SCAN": 32.3, "PBEsol": 28.8}, {"member": "C_N, S = 1/2", "HSE06": 53.0, "DD-PBE0": 52.2, "r²SCAN": 48.8, "PBEsol": 37.5}, {"member": "H_i, S = 1/2", "note": "never the lowest charge", "HSE06": 147.0, "DD-PBE0": 146.0, "r²SCAN": 178.0, "PBEsol": 120.0}, {"member": "S_N, S = 1/2", "note": "never the lowest charge", "HSE06": 137.0, "DD-PBE0": 136.0, "r²SCAN": 178.0, "PBEsol": 97.2}, {"member": "Si_B, S = 1/2", "note": "never the lowest charge", "HSE06": 147.0, "DD-PBE0": 146.0, "r²SCAN": 179.0, "PBEsol": 115.0}, {"member": "v_B, S = 3/2", "note": "another state is lower", "HSE06": -9.14, "DD-PBE0": -8.98, "r²SCAN": -10.0, "PBEsol": -6.41}, {"member": "v_N, S = 1/2", "note": "never the lowest charge", "HSE06": 121.0, "DD-PBE0": 121.0, "r²SCAN": 134.0, "PBEsol": 111.0}], "agreement": {"margin": 1.0, "all methods": {"on_each_member's_sign": {"agree": 7, "disagree": 0}, "on_each_pair's_order": {"agree": 17, "disagree": 1, "too_close_to_tell": 3}}, "DD-PBE0 against HSE06": {"on_each_member's_sign": {"agree": 7, "disagree": 0}, "on_each_pair's_order": {"agree": 20, "disagree": 0, "too_close_to_tell": 1}, "mean_difference": -0.52, "mean_absolute_difference_as_percent_of_the_mean_size": 0.6, "mean_absolute_difference_in_changes_between_members_as_percent_of_their_mean_size": 0.8}, "r²SCAN against HSE06": {"on_each_member's_sign": {"agree": 7, "disagree": 0}, "on_each_pair's_order": {"agree": 18, "disagree": 0, "too_close_to_tell": 3}, "mean_difference": 16.3, "mean_absolute_difference_as_percent_of_the_mean_size": 19.3, "mean_absolute_difference_in_changes_between_members_as_percent_of_their_mean_size": 29.2}, "PBEsol against HSE06": {"on_each_member's_sign": {"agree": 7, "disagree": 0}, "on_each_pair's_order": {"agree": 19, "disagree": 1, "too_close_to_tell": 1}, "mean_difference": -17.5, "mean_absolute_difference_as_percent_of_the_mean_size": 19.9, "mean_absolute_difference_in_changes_between_members_as_percent_of_their_mean_size": 26.2}}}, {"quantity": "the principal hyperfine coupling of ¹⁴N, for the shell and along the axis where it's largest in HSE06, in MHz", "methods_and_checks": ["These are calculated by DFT in VASP, in HSE06, a dielectric-dependent PBE0, r²SCAN and PBEsol, all at HSE06's static structure, with no spin–orbit coupling. Even in the hybrids, a small isotropic part can be off by tens of per cent or more for that reason, as each record's tests on radicals show. Each cell has one k-point. For the same spin density a coupling goes as 1/S. Against measured couplings, HSE06's median error in size was 7% for nuclei other than transition-metal guests' own, which passed our check, and 39% for those, which missed it: d³ and d⁵ ions were too small, and the d⁷ and d⁸ ions of Co, Ni and Cu too large."], "members": [{"member": "C_B, S = 1/2", "HSE06": -7.61, "DD-PBE0": -7.51, "r²SCAN": -5.63, "PBEsol": -6.39}, {"member": "C_N, S = 1/2", "HSE06": 15.6, "DD-PBE0": 15.4, "r²SCAN": 16.5, "PBEsol": 11.6}, {"member": "H_i, S = 1/2", "note": "never the lowest charge", "HSE06": 8.0, "DD-PBE0": 7.84, "r²SCAN": 9.76, "PBEsol": 6.26}, {"member": "S_N, S = 1/2", "note": "never the lowest charge", "HSE06": 12.5, "DD-PBE0": 12.5, "r²SCAN": 13.2, "PBEsol": 14.2}, {"member": "Si_B, S = 1/2", "note": "never the lowest charge", "HSE06": 9.4, "DD-PBE0": 9.26, "r²SCAN": 11.0, "PBEsol": 6.92}, {"member": "v_B, S = 3/2", "note": "another state is lower", "HSE06": 39.9, "DD-PBE0": 39.2, "r²SCAN": 44.8, "PBEsol": 28.7}, {"member": "v_N, S = 1/2", "note": "never the lowest charge", "HSE06": 16.7, "DD-PBE0": 16.6, "r²SCAN": 18.3, "PBEsol": 15.7}], "agreement": {"margin": 1.0, "all methods": {"on_each_member's_sign": {"agree": 7, "disagree": 0}, "on_each_pair's_order": {"agree": 19, "disagree": 1, "too_close_to_tell": 1}}, "DD-PBE0 against HSE06": {"on_each_member's_sign": {"agree": 7, "disagree": 0}, "on_each_pair's_order": {"agree": 21, "disagree": 0}, "mean_difference": -0.171, "mean_absolute_difference_as_percent_of_the_mean_size": 1.3, "mean_absolute_difference_in_changes_between_members_as_percent_of_their_mean_size": 1.7}, "r²SCAN against HSE06": {"on_each_member's_sign": {"agree": 7, "disagree": 0}, "on_each_pair's_order": {"agree": 21, "disagree": 0}, "mean_difference": 1.92, "mean_absolute_difference_as_percent_of_the_mean_size": 12.3, "mean_absolute_difference_in_changes_between_members_as_percent_of_their_mean_size": 9.0}, "PBEsol against HSE06": {"on_each_member's_sign": {"agree": 7, "disagree": 0}, "on_each_pair's_order": {"agree": 19, "disagree": 1, "too_close_to_tell": 1}, "mean_difference": -2.5, "mean_absolute_difference_as_percent_of_the_mean_size": 21.3, "mean_absolute_difference_in_changes_between_members_as_percent_of_their_mean_size": 30.5}}}]}